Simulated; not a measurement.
{"material": "Fm-3m Ni(100) on R-3m B₆O(01-12)", "family": "metals on semiconductors and insulators", "design": {"substrate": "B6O", "film": "Ni", "fit": 1}, "method": "One abrupt interface between two stoichiometric slabs in vacuum, at 0 K, with the film strained to the substrate. Indices are on the axes of each space group's standard setting. Each crystal was relaxed beforehand in r²SCAN+rVV10 in VASP. The learned potential PET-MAD ranked its faces and endings, and with D3 chose the arrangement, and but for magnetic metals and some other magnets set the film's thinning and inner displacements and each slab's far face, which DFT holds as they are. r²SCAN+rVV10 in our DFT code (PAW, 480 eV, dipole correction) relaxed up to 6 Å on each side of the interface, and the same atoms of each slab alone, for up to three pairs of endings. The values are those of the pair with the highest work of separation less the cost of its two cuts, which is the potential's less what the bare slabs gain in DFT. Band edges are those of the unstrained bulk crystals in HSE06, plus any spin–orbit shift from r²SCAN in VASP, lined up by the atoms' potentials in each slab's middle, and followed to the interface along any field there.", "check_against_measurements": {"summary": "The barriers were compared with published measurements on 249 pairs, whatever face was measured and with a pair's two barriers related by its measured gap, and were 0.45 eV off for electrons and 0.53 for holes (root mean square), with the largest misses on wide gaps. Their differences between two substrates under one metal beat predicting none, though for electrons only narrowly without the gaps of over 5 eV, but those between two metals on one substrate didn't: they were 0.44 eV off against 0.38, though 70% of those measured at 0.2 eV or more had the right sign. The works were compared with those of 62 pairs, mostly from liquid drops on ceramics or glass and then raised by 28% (the median by which the solid metals' calculated surface energies exceed their liquids' measured surface tensions), and were 0.76 J/m² too high on average, most of all on nitrides, SiC and diamond, and their differences were worse than predicting none (1.04 against 0.54 J/m²). The dipole is unchecked. Where two metals' barriers were calculated to differ by 0.65 eV or more, the measured difference was typically a third of that, so a ranking of metals is the calculation's, and may not hold in real contacts. The 25 electron barriers that were calculated at 0.6 eV or less, with 1.5 eV or more for holes, were 0.5 eV too low on average. About a fifth of the library was added after this comparison: most of its magnets, ordered alloys and semimetals, every crystal of over 24 atoms, and those with Pr, Nd or a noble gas. Eleven electron barriers with those metals, seven of them Cr's, were then 0.77 eV off, or 0.43 without Cr on BN, which was 2.2 eV too low. Three more were stopped unfinished.", "properties": {"electron barrier": {"bar": "missed, with an error in a change of substrate of 0.63 eV, against a bar of 0.40 and 1.31 for predicting no change", "least_change_taken_as_resolved": "0.65 eV"}, "hole barrier": {"bar": "missed, with an error in a change of substrate of 0.80 eV, against a bar of 0.40 and 1.71 for predicting no change", "least_change_taken_as_resolved": "0.8 eV"}}, "failed": {"a barrier's change between two metals on one substrate": "an error of 0.44 eV, against a bar of 0.40 and 0.38 for predicting no change", "work of separation": "an error in a change of 1.04 J/m², against a bar of 0.45 and 0.54 for predicting no change"}}, "known_limit": "Against measurements of liquid metals on crystals with a gap, this method's works of separation did worse than predicting no change. They are those of ideal, clean faces, and can be many times the measured ones, above all on diamond, SiC and nitrides.", "warnings": ["Nothing tests how far the two crystals would react in time, or whether this interface could be grown. Other faces, endings or oxygen contents can give very different values."], "substrate": {"formula": "B6O", "space_group": "R-3m", "lattice_lengths_A": [5.373, 5.373, 12.259], "face": "(01-12)", "cells_in_the_ending": 1, "outer_planes_before_relaxing": "B₃, O at 0.6 Å, B₂ at 1.0 Å, B₂ at 1.5 Å", "on_the_relaxed_bare_face": "each element's outermost atom lies at a depth of 0.0 Å for B and 0.5 Å for O", "hse06_gap_eV": 2.8, "r2scan_rvv10_gap_without_spin_orbit_coupling_eV": 2.11, "spin_orbit_coupling_included": false, "bare_ionisation_energy_eV": 6.37, "bare_electron_affinity_eV": 3.56}, "film": {"formula": "Ni", "space_group": "Fm-3m", "lattice_lengths_A": [3.469, 3.469, 3.469], "face": "(100)", "cells_in_the_ending": 1, "outer_planes_before_relaxing": "Ni, Ni at 1.7 Å", "note": "The lattice lengths are the unstrained crystal's, and the bare levels the strained film's.", "bare_work_function_eV": 5.04}, "fit": "9 cells of Ni(100) on 2 of B₆O(01-12), with [01-1] along [2-201], in 55.1 Å² and 203 atoms; the film is strained by +3.2% and −1.4% in the plane and −1.0% along its normal", "values": {"electron_barrier_eV": 1.43, "hole_barrier_eV": 1.37, "work_of_separation_J_per_m2": 3.54, "shortest_distance_across_A": 1.91, "interface_dipole_eV": 0.05}, "standard_errors": {}, "definitions": {"electron_barrier_eV": "The substrate's conduction edge less the Fermi level.", "hole_barrier_eV": "The Fermi level less the substrate's valence edge.", "work_of_separation_J_per_m2": "The energy to part the interface into two relaxed slabs, with the film still strained.", "shortest_distance_across_A": "The shortest distance between an atom of the substrate and one of the film.", "interface_dipole_eV": "How far joining raises the film's levels against the substrate's, from where a common vacuum level puts them."}, "search": ["the learned potential PET-MAD, with D3's dispersion, relaxed 32 placings, and has a work of separation of 4.15 J/m² for this one", "B₆O ends, before relaxing and in one cell of its face, in B₃, O at 0.6 Å, B₂ at 1.0 Å, B₂ at 1.5 Å", "in the search, ferromagnetic Ni kept its bulk's structure throughout"], "other_endings": [], "bonding": "shortest distance across 1.91 Å (Ni–B, the film's atom first); contacts within 1.17 times their covalent radii and 0.7 Å of both atoms' shortest: Ni–B 21.8 per nm² at 1.91–2.32 Å, Ni–O 3.6 per nm² at 2.12–2.13 Å", "structure": {"cell_A": [[5.13, 5.373, 0.0], [-5.13, 5.373, 0.0], [0.0, 0.0, 43.2]], "symbols": "B B B O B B B B B B O B B B B B B O B B B B B B O B B B B B B O B B B B B B O B B B B B B O B B B B B B O B B B B B B O B B B B B B O B B B B B B O B B B B B B O B B B B B B O B B B B B B O B B B B B B O B B B B B B O B B B B B B O B B B B B B O B B B B B B O B B B B B B O B B B Ni Ni Ni Ni Ni Ni Ni Ni Ni Ni Ni Ni Ni Ni Ni Ni Ni Ni Ni Ni Ni Ni Ni Ni Ni Ni Ni Ni Ni Ni Ni Ni Ni Ni Ni Ni Ni Ni Ni Ni Ni Ni Ni Ni Ni Ni Ni Ni Ni Ni Ni Ni Ni Ni Ni Ni Ni Ni Ni Ni Ni Ni Ni", "substrate_atoms": 140, "positions_from_the_learned_potential_A": [[0.87, 2.69, 6.89], [-2.88, 7.25, 7.15], [2.25, 3.5, 7.16], [-5.01, 5.37, 7.46], [0.74, 1.2, 7.82], [0.74, 4.17, 7.82], [-1.82, 8.06, 8.25], [-0.18, 8.06, 8.29], [2.32, 4.12, 8.76], [-2.81, 6.62, 8.75], [-2.19, 5.37, 9.21], [0.78, 3.56, 9.52], [0.78, 1.81, 9.52], [2.29, 2.69, 9.77], [-1.47, 5.37, 10.5], [0.05, 4.48, 10.73], [0.05, 0.9, 10.73], [-2.13, 8.06, 11.08], [3.64, 3.96, 11.52], [-1.49, 6.78, 11.52], [-4.15, 5.37, 11.96], [-2.47, 5.37, 12.0], [0.01, 1.41, 12.43], [0.01, 3.96, 12.43], [0.63, 2.69, 12.88], [-1.53, 6.26, 13.22], [3.6, 4.48, 13.22], [-0.02, 5.37, 13.47], [1.34, 2.69, 14.19], [-2.27, 7.17, 14.44], [2.86, 3.58, 14.44], [-4.44, 5.37, 14.78], [-3.81, 6.65, 15.23], [1.32, 4.1, 15.23], [-1.34, 8.06, 15.67], [0.35, 2.69, 15.7], [2.82, 4.1, 16.14], [-2.31, 6.65, 16.14], [-1.69, 5.37, 16.59], [1.28, 3.58, 16.93], [1.28, 1.8, 16.93], [-2.33, 8.06, 17.18], [-0.98, 5.37, 17.9], [0.54, 4.48, 18.15], [0.54, 0.89, 18.15], [-1.62, 8.06, 18.49], [-1.0, 9.33, 18.94], [-1.0, 6.78, 18.94], [-3.66, 5.37, 19.37], [-1.97, 5.37, 19.41], [0.5, 1.41, 19.84], [0.5, 3.96, 19.84], [1.11, 2.69, 20.3], [-1.05, 6.26, 20.62], [4.08, 4.49, 20.62], [-4.66, 5.37, 20.88], [1.82, 2.69, 21.61], [-1.8, 7.17, 21.79], [3.34, 3.57, 21.79], [-3.94, 5.38, 22.18], [-3.31, 6.64, 22.66], [1.82, 4.11, 22.66], [-0.82, 8.06, 22.96], [0.84, 2.69, 23.16], [3.38, 4.14, 23.47], [-1.75, 6.6, 23.47], [-1.13, 5.39, 23.9], [1.84, 3.58, 24.35], [-3.28, 7.18, 24.35], [-1.62, 8.05, 24.42], [0.87, 8.06, 6.89], [2.25, 7.25, 7.15], [-2.88, 3.5, 7.16], [0.12, 5.37, 7.46], [0.74, 6.57, 7.82], [0.74, 9.55, 7.82], [-1.82, 2.69, 8.25], [-0.18, 2.69, 8.29], [-2.81, 4.12, 8.76], [2.32, 6.62, 8.75], [2.94, 5.37, 9.21], [0.78, 8.94, 9.52], [0.78, 7.18, 9.52], [2.29, 8.06, 9.77], [3.66, 5.37, 10.5], [0.05, 9.85, 10.73], [0.05, 6.27, 10.73], [-2.13, 2.69, 11.08], [-1.49, 3.96, 11.52], [3.64, 6.78, 11.52], [0.98, 5.37, 11.96], [2.67, 5.37, 12.0], [0.01, 6.78, 12.43], [0.01, 9.33, 12.43], [0.63, 8.06, 12.88], [3.6, 6.26, 13.22], [-1.53, 4.48, 13.22], [5.11, 5.37, 13.47], [1.34, 8.06, 14.19], [2.86, 7.17, 14.44], [-2.27, 3.58, 14.44], [0.69, 5.37, 14.78], [1.32, 6.65, 15.23], [-3.81, 4.1, 15.23], [-1.34, 2.69, 15.67], [0.35, 8.06, 15.7], [-2.31, 4.1, 16.14], [2.82, 6.65, 16.14], [3.44, 5.37, 16.59], [1.28, 8.95, 16.93], [1.28, 7.17, 16.93], [-2.33, 2.69, 17.18], [4.15, 5.37, 17.9], [0.54, 9.86, 18.15], [0.54, 6.26, 18.15], [-1.62, 2.69, 18.49], [-1.0, 3.96, 18.94], [-1.0, 1.41, 18.94], [1.47, 5.37, 19.37], [3.16, 5.37, 19.41], [0.5, 6.78, 19.84], [0.5, 9.33, 19.84], [1.13, 8.06, 20.29], [4.09, 6.26, 20.63], [-1.04, 4.48, 20.63], [0.47, 5.37, 20.88], [1.85, 8.06, 21.6], [3.36, 7.17, 21.85], [-1.77, 3.57, 21.85], [1.19, 5.37, 22.18], [1.8, 6.63, 22.65], [-3.33, 4.11, 22.64], [-0.84, 2.68, 23.1], [0.84, 8.06, 23.08], [-1.78, 4.16, 23.55], [3.35, 6.58, 23.55], [4.01, 5.35, 23.9], [-3.34, 3.57, 24.32], [1.78, 7.18, 24.32], [-1.86, 2.68, 24.54], [0.97, 8.09, 36.31], [-2.45, 2.72, 34.59], [0.97, 8.09, 32.87], [-2.45, 2.72, 31.16], [0.97, 8.09, 29.44], [-2.45, 2.72, 27.72], [0.97, 8.09, 26.01], [-2.45, 4.51, 36.31], [-0.74, 4.51, 34.59], [-2.45, 4.51, 32.87], [-0.74, 4.51, 31.16], [-2.45, 4.51, 29.44], [-0.74, 4.51, 27.72], [-2.45, 4.51, 26.01], [-0.74, 6.3, 36.31], [0.97, 6.3, 34.59], [-0.74, 6.3, 32.87], [0.97, 6.3, 31.16], [-0.74, 6.3, 29.44], [0.97, 6.3, 27.72], [-0.74, 6.3, 26.01], [2.68, 6.3, 36.31], [-0.74, 0.93, 34.59], [2.68, 6.3, 32.87], [-0.74, 0.93, 31.16], [2.68, 6.3, 29.44], [-0.74, 0.93, 27.72], [2.68, 6.3, 26.01], [-0.74, 2.72, 36.31], [0.97, 2.72, 34.59], [-0.74, 2.72, 32.87], [0.97, 2.72, 31.16], [-0.74, 2.72, 29.44], [0.97, 2.72, 27.72], [-0.74, 2.72, 26.01], [0.97, 4.51, 36.31], [2.68, 4.51, 34.59], [0.97, 4.51, 32.87], [2.68, 4.51, 31.16], [0.97, 4.51, 29.44], [2.68, 4.51, 27.72], [0.97, 4.51, 26.01], [-0.74, 9.88, 36.31], [-4.16, 4.51, 34.59], [-0.74, 9.88, 32.87], [-4.16, 4.51, 31.16], [-0.74, 9.88, 29.44], [-4.16, 4.51, 27.72], [-0.74, 9.88, 26.01], [-4.16, 6.3, 36.31], [-2.45, 6.3, 34.59], [-4.16, 6.3, 32.87], [-2.45, 6.3, 31.16], [-4.16, 6.3, 29.44], [-2.45, 6.3, 27.72], [-4.16, 6.3, 26.01], [-2.45, 8.09, 36.31], [-0.74, 8.09, 34.59], [-2.45, 8.09, 32.87], [-0.74, 8.09, 31.16], [-2.45, 8.09, 29.44], [-0.74, 8.09, 27.72], [-2.45, 8.09, 26.01]], "relaxed_positions_A": [[0.87, 2.69, 6.89], [-2.88, 7.25, 7.15], [2.25, 3.5, 7.16], [-5.01, 5.37, 7.46], [0.74, 1.2, 7.82], [0.74, 4.17, 7.82], [-1.82, 8.06, 8.25], [-0.18, 8.06, 8.29], [2.32, 4.12, 8.76], [-2.81, 6.62, 8.75], [-2.19, 5.37, 9.21], [0.78, 3.56, 9.52], [0.78, 1.81, 9.52], [2.29, 2.69, 9.77], [-1.47, 5.37, 10.5], [0.05, 4.48, 10.73], [0.05, 0.9, 10.73], [-2.13, 8.06, 11.08], [3.64, 3.96, 11.52], [-1.49, 6.78, 11.52], [-4.15, 5.37, 11.96], [-2.47, 5.37, 12.0], [0.01, 1.41, 12.43], [0.01, 3.96, 12.43], [0.63, 2.69, 12.88], [-1.53, 6.26, 13.22], [3.6, 4.48, 13.22], [-0.02, 5.37, 13.47], [1.34, 2.69, 14.19], [-2.27, 7.17, 14.44], [2.86, 3.58, 14.44], [-4.44, 5.37, 14.78], [-3.81, 6.65, 15.23], [1.32, 4.1, 15.23], [-1.34, 8.06, 15.67], [0.35, 2.69, 15.7], [2.82, 4.1, 16.14], [-2.31, 6.65, 16.14], [-1.69, 5.37, 16.59], [1.28, 3.58, 16.93], [1.28, 1.8, 16.93], [-2.33, 8.06, 17.18], [-0.98, 5.37, 17.9], [0.54, 4.48, 18.15], [0.54, 0.89, 18.15], [-1.62, 8.06, 18.49], [-1.0, 9.33, 18.94], [-1.0, 6.78, 18.94], [-3.66, 5.37, 19.37], [-1.97, 5.37, 19.41], [0.5, 1.41, 19.84], [0.5, 3.96, 19.84], [1.12, 2.69, 20.31], [-1.04, 6.26, 20.62], [4.09, 4.48, 20.62], [-4.65, 5.37, 20.88], [1.82, 2.69, 21.62], [-1.78, 7.17, 21.82], [3.35, 3.58, 21.82], [-3.93, 5.38, 22.19], [-3.31, 6.64, 22.66], [1.82, 4.11, 22.66], [-0.82, 8.06, 23.0], [0.86, 2.69, 23.15], [3.38, 4.13, 23.49], [-1.76, 6.62, 23.5], [-1.15, 5.4, 23.97], [1.86, 3.57, 24.34], [-3.27, 7.19, 24.34], [-1.7, 8.06, 24.48], [0.87, 8.06, 6.89], [2.25, 7.25, 7.15], [-2.88, 3.5, 7.16], [0.12, 5.37, 7.46], [0.74, 6.57, 7.82], [0.74, 9.55, 7.82], [-1.82, 2.69, 8.25], [-0.18, 2.69, 8.29], [-2.81, 4.12, 8.76], [2.32, 6.62, 8.75], [2.94, 5.37, 9.21], [0.78, 8.94, 9.52], [0.78, 7.18, 9.52], [2.29, 8.06, 9.77], [3.66, 5.37, 10.5], [0.05, 9.85, 10.73], [0.05, 6.27, 10.73], [-2.13, 2.69, 11.08], [-1.49, 3.96, 11.52], [3.64, 6.78, 11.52], [0.98, 5.37, 11.96], [2.67, 5.37, 12.0], [0.01, 6.78, 12.43], [0.01, 9.33, 12.43], [0.63, 8.06, 12.88], [3.6, 6.26, 13.22], [-1.53, 4.48, 13.22], [5.11, 5.37, 13.47], [1.34, 8.06, 14.19], [2.86, 7.17, 14.44], [-2.27, 3.58, 14.44], [0.69, 5.37, 14.78], [1.32, 6.65, 15.23], [-3.81, 4.1, 15.23], [-1.34, 2.69, 15.67], [0.35, 8.06, 15.7], [-2.31, 4.1, 16.14], [2.82, 6.65, 16.14], [3.44, 5.37, 16.59], [1.28, 8.95, 16.93], [1.28, 7.17, 16.93], [-2.33, 2.69, 17.18], [4.15, 5.37, 17.9], [0.54, 9.86, 18.15], [0.54, 6.26, 18.15], [-1.62, 2.69, 18.49], [-1.0, 3.96, 18.94], [-1.0, 1.41, 18.94], [1.47, 5.37, 19.37], [3.16, 5.37, 19.41], [0.5, 6.78, 19.84], [0.5, 9.33, 19.84], [1.14, 8.06, 20.29], [4.1, 6.26, 20.64], [-1.03, 4.48, 20.64], [0.48, 5.37, 20.88], [1.86, 8.06, 21.6], [3.37, 7.17, 21.87], [-1.76, 3.57, 21.87], [1.2, 5.37, 22.19], [1.82, 6.64, 22.64], [-3.31, 4.11, 22.64], [-0.82, 2.69, 23.11], [0.85, 8.06, 23.08], [-1.76, 4.16, 23.58], [3.37, 6.59, 23.57], [3.99, 5.34, 23.96], [-3.32, 3.56, 24.3], [1.81, 7.2, 24.3], [-1.82, 2.69, 24.6], [0.96, 8.09, 36.32], [-2.46, 2.71, 34.6], [0.96, 8.09, 32.88], [-2.46, 2.71, 31.17], [0.96, 8.09, 29.44], [-2.47, 2.72, 27.73], [0.84, 8.08, 25.94], [-2.46, 4.51, 36.32], [-0.75, 4.51, 34.6], [-2.46, 4.51, 32.88], [-0.75, 4.51, 31.17], [-2.47, 4.49, 29.44], [-0.74, 4.52, 27.72], [-2.49, 4.41, 25.99], [-0.75, 6.3, 36.32], [0.96, 6.3, 34.6], [-0.75, 6.3, 32.88], [0.96, 6.3, 31.17], [-0.75, 6.29, 29.44], [0.93, 6.31, 27.7], [-0.76, 6.25, 25.89], [2.67, 6.3, 36.32], [-0.75, 0.92, 34.6], [2.67, 6.3, 32.88], [-0.75, 0.92, 31.17], [2.66, 6.31, 29.44], [-0.74, 0.91, 27.73], [2.65, 6.38, 26.0], [-0.75, 2.71, 36.32], [0.96, 2.71, 34.6], [-0.75, 2.71, 32.88], [0.96, 2.71, 31.17], [-0.77, 2.72, 29.46], [0.97, 2.72, 27.84], [-0.63, 2.71, 26.16], [0.96, 4.51, 36.32], [2.67, 4.51, 34.6], [0.96, 4.51, 32.88], [2.67, 4.51, 31.17], [0.97, 4.52, 29.46], [2.67, 4.56, 27.73], [1.02, 4.54, 26.0], [-0.75, 9.88, 36.32], [-4.17, 4.51, 34.6], [-0.75, 9.88, 32.88], [-4.17, 4.51, 31.17], [-0.75, 9.88, 29.44], [-4.2, 4.49, 27.7], [-0.76, 9.92, 25.88], [-4.17, 6.3, 36.32], [-2.46, 6.3, 34.6], [-4.17, 6.3, 32.88], [-2.46, 6.3, 31.17], [-4.16, 6.29, 29.46], [-2.46, 6.24, 27.73], [-4.12, 6.26, 26.01], [-2.46, 8.09, 36.32], [-0.75, 8.09, 34.6], [-2.46, 8.09, 32.88], [-0.75, 8.09, 31.17], [-2.44, 8.09, 29.46], [-0.76, 8.09, 27.72], [-2.54, 8.09, 26.19]], "largest_force_eV_per_A": 0.037}, "run_times": ["structure search with the learned potential PET-MAD and D3 (203 atoms): 687 s on 16 vCPUs (AMD EPYC).", "r²SCAN+rVV10 potentials and edges of a bulk crystal in our DFT code (14 atoms): 4 s on 16 vCPUs (AMD EPYC).", "HSE06 band edges of a bulk crystal in our DFT code (14 atoms): 8 s on 16 vCPUs (Intel Xeon).", "r²SCAN+rVV10 relaxation of a slab in our DFT code, 3 runs (63 to 203 atoms): 100 to 1,310 s each on 16 vCPUs (AMD EPYC, Intel Xeon).", "r²SCAN+rVV10 single point of a slab in our DFT code (203 atoms): 749 s on 60 vCPUs (Intel Xeon).", "r²SCAN+rVV10 single point of a slab in our DFT code, 2 runs (63 to 140 atoms): 62 to 81 s each on 16 vCPUs (AMD EPYC).", "r²SCAN+rVV10 single point of a slab in our DFT code, with no result as it stopped with an error, 2 runs: 456 to 1,120 s each on 16 vCPUs (AMD EPYC, Intel Xeon)."]}